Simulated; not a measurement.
{"material": "P6₃/mmc V₂AlC(0001) on C2/c CaAl₄O₇(11-1)", "family": "metals on semiconductors and insulators", "design": {"substrate": "CaAl4O7", "film": "V2AlC", "fit": 1}, "method": "One abrupt interface between two stoichiometric slabs in vacuum, at 0 K, with the film strained to the substrate. Indices are on the axes of each space group's standard setting. Each crystal was relaxed beforehand in r²SCAN+rVV10 in VASP. The learned potential PET-MAD ranked its faces and endings, and with D3 chose the arrangement, and but for magnetic metals and some other magnets set the film's thinning and inner displacements and each slab's far face, which DFT holds as they are. r²SCAN+rVV10 in our DFT code (PAW, 480 eV, dipole correction) relaxed up to 6 Å on each side of the interface, and the same atoms of each slab alone, for up to three pairs of endings. The values are those of the pair with the highest work of separation less the cost of its two cuts, which is the potential's less what the bare slabs gain in DFT. Band edges are those of the unstrained bulk crystals in HSE06, plus any spin–orbit shift from r²SCAN in VASP, lined up by the atoms' potentials in each slab's middle, and followed to the interface along any field there.", "check_against_measurements": {"summary": "The barriers were compared with published measurements on 249 pairs, whatever face was measured and with a pair's two barriers related by its measured gap, and were 0.45 eV off for electrons and 0.53 for holes (root mean square), with the largest misses on wide gaps. Their differences between two substrates under one metal beat predicting none, though for electrons only narrowly without the gaps of over 5 eV, but those between two metals on one substrate didn't: they were 0.44 eV off against 0.38, though 70% of those measured at 0.2 eV or more had the right sign. The works were compared with those of 62 pairs, mostly from liquid drops on ceramics or glass and then raised by 28% (the median by which the solid metals' calculated surface energies exceed their liquids' measured surface tensions), and were 0.76 J/m² too high on average, most of all on nitrides, SiC and diamond, and their differences were worse than predicting none (1.04 against 0.54 J/m²). The dipole is unchecked. Where two metals' barriers were calculated to differ by 0.65 eV or more, the measured difference was typically a third of that, so a ranking of metals is the calculation's, and may not hold in real contacts. The 25 electron barriers that were calculated at 0.6 eV or less, with 1.5 eV or more for holes, were 0.5 eV too low on average. About a fifth of the library was added after this comparison: most of its magnets, ordered alloys and semimetals, every crystal of over 24 atoms, and those with Pr, Nd or a noble gas. Eleven electron barriers with those metals, seven of them Cr's, were then 0.77 eV off, or 0.43 without Cr on BN, which was 2.2 eV too low. Three more were stopped unfinished.", "properties": {"electron barrier": {"bar": "missed, with an error in a change of substrate of 0.63 eV, against a bar of 0.40 and 1.31 for predicting no change", "least_change_taken_as_resolved": "0.65 eV"}, "hole barrier": {"bar": "missed, with an error in a change of substrate of 0.80 eV, against a bar of 0.40 and 1.71 for predicting no change", "least_change_taken_as_resolved": "0.8 eV"}}, "failed": {"a barrier's change between two metals on one substrate": "an error of 0.44 eV, against a bar of 0.40 and 0.38 for predicting no change", "work of separation": "an error in a change of 1.04 J/m², against a bar of 0.45 and 0.54 for predicting no change"}}, "known_limit": "Against measurements of liquid metals on crystals with a gap, this method's works of separation did worse than predicting no change. They are those of ideal, clean faces, and can be many times the measured ones, above all on diamond, SiC and nitrides.", "warnings": ["Nothing tests how far the two crystals would react in time, or whether this interface could be grown. Other faces, endings or oxygen contents can give very different values."], "caution": "Some of these results are doubtful; see the notes after them.", "substrate": {"formula": "CaAl4O7", "space_group": "C2/c", "lattice_lengths_A": [12.825, 8.862, 5.441], "face": "(11-1)", "cells_in_the_ending": 1, "outer_planes_before_relaxing": "Al₂O₂, O₂ at 0.5 Å, Al₂O₂ at 1.3 Å, Al₂O₂ at 1.7 Å", "on_the_relaxed_bare_face": "each element's outermost atom lies at a depth of 0.0 Å for O, 0.7 Å for Al and 3.5 Å for Ca", "hse06_gap_eV": 5.88, "r2scan_rvv10_gap_without_spin_orbit_coupling_eV": 4.73, "spin_orbit_coupling_included": false, "bare_ionisation_energy_eV": 8.51, "bare_electron_affinity_eV": 2.64}, "film": {"formula": "V2AlC", "space_group": "P6_3/mmc", "lattice_lengths_A": [2.88, 2.88, 13.097], "face": "(0001)", "cells_in_the_ending": 1, "outer_planes_before_relaxing": "V, C at 1.1 Å, V at 2.3 Å", "on_the_relaxed_bare_face": "each element's outermost atom lies at a depth of 0.0 Å for V, 1.1 Å for C and 4.4 Å for Al", "note": "The lattice lengths are the unstrained crystal's, and the bare levels the strained film's.", "bare_work_function_eV": 4.9}, "fit": "9 cells of V₂AlC(0001) on 1 of CaAl₄O₇(11-1), with [5-4-10] along [1-10], in 64.4 Å² and 168 atoms; the film is strained by +2.6% and −2.9% in the plane and +0.1% along its normal", "values": {"electron_barrier_eV": 1.8, "hole_barrier_eV": 4.08, "work_of_separation_J_per_m2": 2.06, "shortest_distance_across_A": 2.01, "interface_dipole_eV": 0.46}, "standard_errors": {}, "definitions": {"electron_barrier_eV": "The substrate's conduction edge less the Fermi level.", "hole_barrier_eV": "The Fermi level less the substrate's valence edge.", "work_of_separation_J_per_m2": "The energy to part the interface into two relaxed slabs, with the film still strained.", "shortest_distance_across_A": "The shortest distance between an atom of the substrate and one of the film.", "interface_dipole_eV": "How far joining raises the film's levels against the substrate's, from where a common vacuum level puts them."}, "search": ["the learned potential PET-MAD, with D3's dispersion, relaxed 96 placings of 6 pairs of endings, and has a work of separation of 2.58 J/m² for this one", "CaAl₄O₇ ends, before relaxing and in one cell of its face, in Al₂O₂, O₂ at 0.5 Å, Al₂O₂ at 1.3 Å, Al₂O₂ at 1.7 Å", "V₂AlC ends, before relaxing and in one cell of its face, in V, C at 1.1 Å, V at 2.3 Å"], "other_endings": ["in the same DFT with CaAl₄O₇ ending in Ca, O at 0.7 Å, Al₂O₂ at 1.2 Å, O₂ at 1.5 Å, which ranks 0.27 J/m² behind: electron barrier 1.60 eV, hole barrier 4.28 eV, dipole +2.09 eV and work of separation 1.79 J/m², with a bare ionisation energy of 7.09 eV for CaAl₄O₇ and V–O nearest across (its joined cell's furthest atom, of Ca, moved 1.38 Å; less sure, for a rearranged joined cell and a rearranged bare slab)", "in the same DFT with CaAl₄O₇ ending in CaO, CaO at 0.8 Å, Al₂O₂ at 1.4 Å, O₂ at 1.7 Å, which ranks 0.50 J/m² behind: electron barrier 1.67 eV, hole barrier 4.21 eV, dipole +2.34 eV and work of separation 1.56 J/m², with a bare ionisation energy of 6.76 eV for CaAl₄O₇ and V–O nearest across (its joined cell's furthest atom, of Ca, moved 1.10 Å)"], "bonding": "shortest distance across 2.01 Å (V–O, the film's atom first); contacts within 1.17 times their covalent radii and 0.7 Å of both atoms' shortest: V–O 10.9 per nm² at 2.01–2.41 Å, V–Al 9.3 per nm² at 2.57–2.98 Å", "structure": {"cell_A": [[7.794, 0.0, 0.0], [-1.473, 8.257, 0.0], [0.0, 0.0, 43.2]], "symbols": "O Ca Ca O O Al O Al O O Al O Al O O Al O Al O O Al O Al O O Ca Ca O O Al O Al O O Al O Al O O Al O Al O O Al O Al O O Ca Ca O O Al O Al O O Al O Al O O Al O Al O O Al O Al O O Ca Ca O O Al O Al O O Al O Al O O Al O Al O O Al O Al O Al V C V Al V C V Al V C V Al V C V Al V C V Al V C V Al V C V Al V C V Al V C V Al V C V Al V C V Al V C V Al V C V Al V C V Al V C V Al V C V Al V C V Al V C V", "substrate_atoms": 96, "positions_from_the_learned_potential_A": [[-0.78, 6.58, 6.54], [6.79, 4.4, 7.06], [0.95, 7.73, 7.15], [1.42, 4.25, 7.19], [5.96, 0.11, 7.31], [2.76, 3.06, 7.67], [4.48, 2.69, 7.43], [5.71, 7.16, 7.61], [1.88, 1.56, 7.78], [5.06, 5.54, 7.96], [5.45, 1.45, 8.29], [2.81, 4.0, 9.25], [1.43, 5.0, 8.8], [1.77, 6.69, 8.95], [-1.09, 7.83, 8.95], [0.73, 1.27, 9.08], [7.01, 2.26, 8.94], [4.33, 4.88, 9.35], [4.64, 0.85, 9.73], [-0.06, 4.8, 9.67], [2.77, 7.49, 10.16], [5.15, 3.73, 10.34], [6.85, 3.45, 10.32], [4.04, 6.27, 10.45], [1.45, 1.61, 10.65], [-0.33, 6.91, 10.92], [3.67, 2.21, 11.36], [1.84, 7.6, 11.65], [-0.52, 2.96, 11.97], [4.38, 5.56, 12.03], [6.12, 5.41, 12.19], [0.7, 1.67, 12.23], [3.33, 4.25, 12.45], [0.12, 0.06, 12.5], [6.93, 4.23, 13.2], [4.05, 6.86, 13.24], [2.54, 7.81, 13.25], [4.5, 1.22, 13.47], [1.72, 2.28, 13.51], [2.21, 3.95, 13.74], [0.7, 4.9, 13.75], [5.61, 7.52, 13.79], [6.1, 3.44, 14.48], [1.42, 7.51, 14.53], [5.52, 1.83, 14.75], [6.43, 6.34, 14.79], [0.37, 6.2, 14.96], [6.74, 0.54, 15.01], [2.89, 4.17, 15.33], [2.46, 1.31, 15.53], [5.04, 4.79, 16.06], [4.62, 1.93, 16.26], [0.76, 5.56, 16.57], [5.66, 8.16, 16.63], [-0.39, 8.02, 16.79], [1.98, 4.27, 16.83], [4.62, 6.85, 17.05], [1.4, 2.66, 17.1], [0.42, 6.84, 17.8], [6.81, 1.2, 17.84], [5.29, 2.15, 17.85], [5.79, 3.83, 18.07], [3.0, 4.88, 18.12], [3.5, 6.55, 18.34], [1.98, 7.5, 18.35], [0.57, 1.87, 18.39], [-0.38, 6.02, 19.07], [4.18, 1.86, 19.14], [6.85, 4.4, 19.34], [1.4, 0.81, 19.57], [3.18, 0.54, 19.6], [0.16, 3.03, 19.7], [4.14, 6.76, 19.92], [3.87, 4.0, 20.1], [6.25, 7.3, 20.56], [6.01, 4.65, 20.86], [2.11, 8.24, 21.24], [0.82, 2.29, 21.21], [2.54, 2.52, 21.46], [3.31, 6.9, 21.48], [0.28, 0.87, 22.21], [2.8, 5.28, 21.77], [3.51, 1.39, 22.43], [0.46, 3.67, 22.35], [-0.83, 4.9, 22.31], [-0.23, 6.52, 22.28], [4.56, 7.46, 22.54], [6.48, 0.75, 23.19], [5.26, 1.87, 22.36], [2.14, 4.14, 22.87], [2.76, 0.46, 23.79], [5.87, 4.65, 23.65], [-0.26, 7.89, 23.32], [3.4, 3.08, 23.72], [5.21, 3.04, 23.7], [1.59, 5.05, 24.38], [1.0, 7.98, 36.66], [1.37, 0.94, 34.45], [-0.71, 7.67, 33.33], [0.97, 7.97, 32.19], [1.33, 0.94, 30.04], [0.96, 7.96, 27.89], [-0.69, 7.66, 26.74], [1.4, 0.91, 25.65], [1.98, 2.48, 36.66], [0.88, 3.69, 34.45], [0.28, 2.16, 33.33], [1.95, 2.47, 32.19], [0.84, 3.69, 30.04], [1.94, 2.45, 27.89], [0.29, 2.14, 26.74], [0.93, 3.72, 25.72], [4.75, 1.56, 36.66], [3.64, 2.78, 34.45], [3.04, 1.25, 33.33], [4.71, 1.55, 32.19], [3.6, 2.77, 30.04], [4.73, 1.53, 27.9], [3.05, 1.25, 26.77], [3.65, 2.81, 25.73], [7.51, 0.64, 36.66], [6.4, 1.86, 34.45], [5.8, 0.33, 33.33], [7.47, 0.63, 32.19], [6.36, 1.85, 30.04], [7.48, 0.62, 27.88], [5.79, 0.31, 26.72], [6.38, 1.85, 25.71], [1.49, 5.23, 36.66], [0.39, 6.45, 34.45], [-0.21, 4.92, 33.33], [1.46, 5.22, 32.19], [0.35, 6.44, 30.04], [1.45, 5.25, 27.94], [-0.21, 4.91, 26.76], [0.44, 6.38, 25.65], [4.25, 4.31, 36.66], [3.15, 5.53, 34.45], [2.55, 4.0, 33.33], [4.22, 4.3, 32.19], [3.11, 5.52, 30.04], [4.23, 4.35, 27.9], [2.54, 4.02, 26.83], [3.06, 5.5, 25.68], [7.02, 3.39, 36.66], [5.91, 4.61, 34.45], [5.31, 3.08, 33.33], [6.98, 3.39, 32.19], [5.87, 4.61, 30.04], [7.0, 3.38, 27.9], [5.32, 3.09, 26.83], [5.92, 4.59, 25.65], [3.76, 7.06, 36.66], [4.13, 0.02, 34.45], [2.06, 6.75, 33.33], [3.73, 7.06, 32.19], [4.09, 0.02, 30.04], [3.74, 7.05, 27.84], [2.06, 6.77, 26.72], [4.07, 0.1, 25.6], [6.53, 6.15, 36.66], [5.42, 7.36, 34.45], [4.82, 5.83, 33.33], [6.49, 6.14, 32.19], [5.38, 7.36, 30.04], [6.48, 6.15, 27.86], [4.82, 5.85, 26.66], [5.49, 7.42, 25.6]], "relaxed_positions_A": [[-0.78, 6.58, 6.54], [6.79, 4.4, 7.06], [0.95, 7.73, 7.15], [1.42, 4.25, 7.19], [5.96, 0.11, 7.31], [2.76, 3.06, 7.67], [4.48, 2.69, 7.43], [5.71, 7.16, 7.61], [1.88, 1.56, 7.78], [5.06, 5.54, 7.96], [5.45, 1.45, 8.29], [2.81, 4.0, 9.25], [1.43, 5.0, 8.8], [1.77, 6.69, 8.95], [-1.09, 7.83, 8.95], [0.73, 1.27, 9.08], [7.01, 2.26, 8.94], [4.33, 4.88, 9.35], [4.64, 0.85, 9.73], [-0.06, 4.8, 9.67], [2.77, 7.49, 10.16], [5.15, 3.73, 10.34], [6.85, 3.45, 10.32], [4.04, 6.27, 10.45], [1.45, 1.61, 10.65], [-0.33, 6.91, 10.92], [3.67, 2.21, 11.36], [1.84, 7.6, 11.65], [-0.52, 2.96, 11.97], [4.38, 5.56, 12.03], [6.12, 5.41, 12.19], [0.7, 1.67, 12.23], [3.33, 4.25, 12.45], [0.12, 0.06, 12.5], [6.93, 4.23, 13.2], [4.05, 6.86, 13.24], [2.54, 7.81, 13.25], [4.5, 1.22, 13.47], [1.72, 2.28, 13.51], [2.21, 3.95, 13.74], [0.7, 4.9, 13.75], [5.61, 7.52, 13.79], [6.1, 3.44, 14.48], [1.42, 7.51, 14.53], [5.52, 1.83, 14.75], [6.43, 6.34, 14.79], [0.37, 6.2, 14.96], [6.74, 0.54, 15.01], [2.89, 4.17, 15.33], [2.46, 1.31, 15.53], [5.04, 4.79, 16.06], [4.62, 1.93, 16.26], [0.76, 5.56, 16.57], [5.66, 8.16, 16.63], [-0.39, 8.02, 16.79], [1.98, 4.27, 16.83], [4.62, 6.85, 17.05], [1.4, 2.66, 17.1], [0.42, 6.84, 17.8], [6.81, 1.2, 17.84], [5.29, 2.15, 17.85], [5.79, 3.83, 18.07], [3.0, 4.88, 18.12], [3.5, 6.55, 18.34], [1.98, 7.5, 18.35], [0.57, 1.87, 18.39], [-0.39, 6.01, 19.05], [4.17, 1.87, 19.12], [6.84, 4.4, 19.36], [1.4, 0.74, 19.47], [3.16, 0.55, 19.6], [0.16, 3.02, 19.7], [4.16, 6.74, 19.91], [3.87, 4.01, 20.13], [6.26, 7.34, 20.56], [6.01, 4.65, 20.88], [2.15, 8.25, 21.23], [0.82, 2.37, 21.26], [2.56, 2.48, 21.35], [3.34, 6.92, 21.48], [0.31, 0.93, 22.2], [2.83, 5.31, 21.8], [3.53, 1.43, 22.39], [0.49, 3.75, 22.36], [-0.84, 4.95, 22.34], [-0.22, 6.57, 22.27], [4.62, 7.51, 22.49], [6.49, 0.8, 23.19], [5.27, 1.93, 22.37], [2.12, 4.26, 22.96], [2.79, 0.53, 23.77], [5.84, 4.71, 23.66], [-0.21, 7.93, 23.32], [3.37, 3.15, 23.67], [5.18, 3.09, 23.72], [1.53, 5.13, 24.45], [0.9, 7.98, 36.7], [1.26, 0.94, 34.49], [-0.81, 7.67, 33.37], [0.86, 7.98, 32.23], [1.22, 0.94, 30.08], [0.87, 7.98, 27.91], [-0.8, 7.67, 26.78], [1.34, 0.91, 25.66], [1.88, 2.48, 36.7], [0.77, 3.69, 34.49], [0.17, 2.17, 33.37], [1.84, 2.47, 32.23], [0.73, 3.69, 30.08], [1.85, 2.45, 27.91], [0.2, 2.13, 26.77], [0.81, 3.72, 25.76], [4.64, 1.56, 36.7], [3.53, 2.78, 34.49], [2.93, 1.25, 33.37], [4.6, 1.55, 32.23], [3.5, 2.77, 30.08], [4.62, 1.53, 27.9], [2.96, 1.26, 26.76], [3.54, 2.83, 25.72], [7.4, 0.64, 36.7], [6.29, 1.86, 34.49], [5.69, 0.33, 33.37], [7.37, 0.64, 32.23], [6.26, 1.86, 30.08], [7.37, 0.62, 27.9], [5.7, 0.31, 26.74], [6.31, 1.86, 25.74], [1.39, 5.23, 36.7], [0.28, 6.45, 34.49], [-0.32, 4.92, 33.37], [1.35, 5.22, 32.23], [0.24, 6.44, 30.08], [1.36, 5.24, 27.95], [-0.31, 4.91, 26.8], [0.31, 6.41, 25.73], [4.15, 4.31, 36.7], [3.04, 5.53, 34.49], [2.44, 4.0, 33.37], [4.11, 4.31, 32.23], [3.0, 5.53, 30.08], [4.14, 4.33, 27.93], [2.46, 4.01, 26.84], [3.0, 5.55, 25.74], [6.91, 3.4, 36.7], [5.8, 4.61, 34.49], [5.2, 3.08, 33.37], [6.88, 3.39, 32.23], [5.77, 4.61, 30.08], [6.9, 3.38, 27.94], [5.22, 3.1, 26.84], [5.84, 4.6, 25.69], [3.66, 7.07, 36.7], [4.02, 0.03, 34.49], [1.95, 6.75, 33.37], [3.62, 7.06, 32.23], [3.99, 0.02, 30.08], [3.65, 7.07, 27.89], [1.96, 6.78, 26.78], [4.0, 0.05, 25.61], [6.42, 6.15, 36.7], [5.31, 7.36, 34.49], [4.71, 5.84, 33.37], [6.38, 6.14, 32.23], [5.28, 7.36, 30.08], [6.39, 6.14, 27.91], [4.75, 5.85, 26.75], [5.35, 7.39, 25.64]], "largest_force_eV_per_A": 0.047}, "notes_on_the_results": {"warnings": ["The joined cell has rearranged, moving an atom of Al in CaAl₄O₇ by 1.2 Å, and another search could end elsewhere.", "The crystals have begun to react or mix, and the values include that. These atoms have lost at least half of their shortest bonds to their own crystal, and are bonded to the other: 1 O of CaAl₄O₇ (from Al to V).", "Alone, the slab of CaAl₄O₇ has rearranged, moving an atom of Al by 1.5 Å. Its bare levels are that slab's, and the work is measured against it."]}, "run_times": ["structure search with the learned potential PET-MAD and D3 (168 atoms): 725 s on 16 vCPUs (AMD EPYC).", "r²SCAN+rVV10 potentials and edges of a bulk crystal in our DFT code (24 atoms): 5 s on 16 vCPUs (AMD EPYC).", "HSE06 band edges of a bulk crystal in our DFT code (24 atoms): 12 s on 16 vCPUs (AMD EPYC).", "r²SCAN+rVV10 relaxation of a slab in our DFT code, 7 runs (72 to 168 atoms): 43 to 297 s each on 16 vCPUs (AMD EPYC).", "r²SCAN+rVV10 single point of a slab in our DFT code, 7 runs (72 to 168 atoms): 60 to 285 s each on 16 vCPUs (AMD EPYC, Intel Xeon)."]}